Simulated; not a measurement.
{"formula": "Be3(PO4)2", "space_group": "C2/c", "property": "orbital make-up of the electronic states", "method": {"name": "r²SCAN, with Löwdin's projections of the states", "program": "our DFT code", "known_error": "In our tests on 61 crystals, our DFT code and VASP agreed within 0.05 eV on a centre and 1 point on a share nine times in ten, but another choice of orbitals often changes a share by 10 to 60% of itself, and typically moves a centre by 0.1 eV, or by 0.3 for an early metal's d and 0.7 for a metal's p."}, "notes": ["Our DFT code projects the states on free atoms' orbitals, made orthogonal by Löwdin's method, and our own script averages over energy, so counts and shares are approximate.", "A shell's centre is the mean energy of the middle 80% of its filled states, over all its element's atoms, and its marks are the means around their 10% and 90% points. Its count includes its share of the bonds, so a formally empty shell has one too.", "What a shell has below the lowest energy that is counted, as in the 2s bands of N, O and F, is left out, so its count can be short.", "Energies are from the valence-band top, and states are counted down to −12 eV. A shell may have gaps between its marks, so its centre is a mean and needn't be a level. Weight in a distant band can pull a mark far out, and the centre too.", "The shares of the highest filled and the lowest empty state are means over any states that are degenerate with them. Those within 0.3 eV can differ, since a flatter band nearby can outweigh that state.", "The remaining notes are on the crystal's structure and ground state.", "The gap in r²SCAN is typically 20 to 30% too narrow, by our tests."], "caution": "Some of these results are doubtful; see the notes after them.", "values": {"filled_shells": {"P 3p": {"electrons_per_atom": 1.1, "centre_eV": -5.31, "lower_mark_eV": -6.8, "upper_mark_eV": -2.6}, "O 2p": {"electrons_per_atom": 5.0, "centre_eV": -2.96, "lower_mark_eV": -6.7, "upper_mark_eV": -0.5}}, "shares_within_0.3_eV_of_the_valence_band_top_percent": {"O 2p": 97, "the rest": 2}, "shares_within_0.3_eV_of_the_conduction_band_bottom_percent": {"O 2p": 3, "P 3p": 1, "the rest": 96}, "shares_of_the_highest_filled_state_percent": {"O 2p": 97, "the rest": 3}, "shares_of_the_lowest_empty_state_percent": {"O 2p": 2, "the rest": 98}}, "structure": {"cell": {"a": 7.579, "b": 5.056, "c": 13.548, "beta": 104.61}, "sites": [["Be", "4e", 0, 0.06, 0.25], ["Be", "8f", 0.0344, 0.3281, 0.0623], ["P", "8f", 0.2098, 0.144, 0.6281], ["O", "8f", 0.0859, 0.2652, 0.3515], ["O", "8f", 0.0963, 0.3612, 0.5578], ["O", "8f", 0.1559, 0.1224, 0.7277], ["O", "8f", 0.1833, 0.1117, 0.069]], "relaxed_in": "r²SCAN", "starting_structure": "a guess, made by putting other elements into another crystal's structure, and relaxing or resizing it with learned potentials"}, "ground_state": {"method": "r²SCAN", "program": "our DFT code", "energy_above_hull_meV_per_atom": 0, "magnetic_order": "none"}, "notes_on_the_results": {"notes": ["The rest of the states lies in shells that aren't named, such as most elements' outer s, or in no orbital, as between the atoms. At the conduction-band bottom it is so large that the named shells are a poor description."]}, "run_times": {"this_property": ["Our DFT code, r²SCAN single point with density of states (26 atoms, 6×6×6 k-mesh, 14×14×14 k-mesh for the density of states): 64 s on 16 vCPUs (AMD EPYC)."]}}